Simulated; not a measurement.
{"material": "P-4m2 Ga₂AsP(100) [zincblende (110)] on Ia-3 La₂O₃(110)", "family": "junctions of semiconductors and insulators", "design": {"substrate": "La2O3 Ia-3", "film": "Ga2AsP", "fit": 1}, "method": "One abrupt interface between two stoichiometric slabs in vacuum, at 0 K, with the film strained to the substrate. Indices are on the axes of each space group's standard setting. Each crystal was relaxed beforehand in r²SCAN+rVV10 in VASP. The learned potential PET-MAD ranked its faces and endings, and with D3 chose the arrangement, and but for magnetic metals and some other magnets set the film's thinning and inner displacements and each slab's far face, which DFT holds as they are. r²SCAN+rVV10 in our DFT code (PAW, 480 eV, dipole correction) relaxed up to 6 Å on each side of the interface, and the same atoms of each slab alone, for up to three pairs of endings. The values are those of the pair with the highest work of separation less the cost of its two cuts, which is the potential's less what the bare slabs gain in DFT. Band edges are those of the unstrained bulk crystals in HSE06, plus any spin–orbit shift from r²SCAN in VASP, lined up by the atoms' potentials in each slab's middle, and followed to the interface along any field there.", "check_against_measurements": {"summary": "The valence offsets were compared with published measurements on 103 pairs, whatever face was measured, and the conduction offsets on 40, many of them derived from measured gaps. They were 0.91 and 0.93 eV off (root mean square). Half of the valence offsets were within 0.38 eV, but 19 missed by over 1 eV, and the worst by 3.9 eV. Sorted afterwards, those with a face that is said to be made neutral by a partly filled plane, or with a warning of a field, did no better than predicting no change, and those with a gap of over 6 eV were about 1.2 eV off. The work and the dipole are unchecked. About a fifth of the library was added after this comparison: most of its magnets, ordered alloys and semimetals, every crystal of over 24 atoms, and those with Pr, Nd or a noble gas.", "properties": {"valence offset": {"bar": "missed, with a mean error in a change of 0.92 eV, against a bar of 0.35 and 1.76 for predicting no change", "least_change_taken_as_resolved": "0.95 eV"}, "conduction offset": {"bar": "missed, with a mean error in a change of 0.70 eV, against a bar of 0.35 and 1.42 for predicting no change", "least_change_taken_as_resolved": "0.95 eV"}}}, "warnings": ["Under this face, Ga₂AsP's ordered cell has planes with unlike shares of As and P, where a random alloy's are alike. So its bare levels and the values belong to this ordering and ending, and needn't be the alloy's.", "Only those faces of La₂O₃ that have small cells were tried, so it may have one of lower energy.", "Ga₂AsP is a small ordered cell, which stands for a crystal whose mixed atoms are usually disordered. Its gap and band edges may differ from a random one's by a few tenths of an eV.", "Nothing tests how far the two crystals would react in time, or whether this interface could be grown. Other faces, endings or oxygen contents can give very different values."], "substrate": {"formula": "La2O3", "space_group": "Ia-3", "lattice_lengths_A": [11.335, 11.335, 11.335], "face": "(110)", "cells_in_the_ending": 1, "outer_planes_before_relaxing": "La₃O₄, LaO₂ at 0.4 Å, LaO₃ at 2.0 Å, La₃O₃ at 2.4 Å", "on_the_relaxed_bare_face": "each element's outermost atom lies at a depth of 0.0 Å for La and 0.0 Å for O", "hse06_gap_eV": 4.91, "r2scan_rvv10_gap_without_spin_orbit_coupling_eV": 3.78, "spin_orbit_coupling_included": true, "bare_ionisation_energy_eV": 5.04, "bare_electron_affinity_eV": 0.13}, "film": {"formula": "Ga2AsP", "space_group": "P-4m2", "lattice_lengths_A": [3.912, 3.912, 5.561], "face": "(100)", "cells_in_the_ending": 1, "outer_planes_before_relaxing": "GaP, GaAs at 2.0 Å", "on_the_relaxed_bare_face": "each element's outermost atom lies at a depth of 0.0 Å for P, 0.5 Å for Ga and 2.0 Å for As", "note": "The lattice lengths are the unstrained crystal's, and the bare levels the strained film's.", "hse06_gap_eV": 1.76, "r2scan_rvv10_gap_without_spin_orbit_coupling_eV": 1.45, "spin_orbit_coupling_included": true, "bare_ionisation_energy_eV": 5.45, "bare_electron_affinity_eV": 3.69}, "fit": "4 cells of Ga₂AsP(100) on 1 of La₂O₃(110), with [021] along [1-1-1], in 90.8 Å² and 196 atoms; the film is strained by +2.4% and +1.9% in the plane and −0.9% along its normal", "values": {"valence_offset_eV": 2.66, "conduction_offset_eV": -0.49, "work_of_separation_J_per_m2": 1.55, "shortest_distance_across_A": 1.88, "interface_dipole_eV": 3.07, "alignment": "straddling (type I), with the lower conduction edge in Ga₂AsP and the higher valence edge in Ga₂AsP"}, "standard_errors": {}, "definitions": {"valence_offset_eV": "The film's valence edge less the substrate's.", "conduction_offset_eV": "The film's conduction edge less the substrate's.", "work_of_separation_J_per_m2": "The energy to part the interface into two relaxed slabs, with the film still strained.", "shortest_distance_across_A": "The shortest distance between an atom of the substrate and one of the film.", "interface_dipole_eV": "How far joining raises the film's levels against the substrate's, from where a common vacuum level puts them."}, "search": ["the learned potential PET-MAD, with D3's dispersion, relaxed 64 placings of 4 pairs of endings, and has a work of separation of 1.51 J/m² for this one", "La₂O₃ ends, before relaxing and in one cell of its face, in La₃O₄, LaO₂ at 0.4 Å, LaO₃ at 2.0 Å, La₃O₃ at 2.4 Å", "Ga₂AsP ends, before relaxing and in one cell of its face, in GaP, GaAs at 2.0 Å", "Ga₂AsP's indices are on its ordered cell's axes, and its (100) is the (110) face of its parent zincblende"], "other_endings": ["in the same DFT with La₂O₃ ending in LaO₃, La₃O₃ at 0.4 Å, La₃O₄ at 2.2 Å, LaO₂ at 2.5 Å, which ranks 0.12 J/m² behind: valence offset +2.13 eV, conduction offset −1.02 eV, dipole +2.41 eV and work of separation 1.43 J/m², with a bare ionisation energy of 5.17 eV for La₂O₃ and Ga–O nearest across (its joined cell's furthest atom, of Ga, moved 0.62 Å)", "in the same DFT with Ga₂AsP ending in GaAs, GaP at 2.0 Å, which ranks 0.24 J/m² behind: valence offset +2.58 eV, conduction offset −0.57 eV, dipole +2.99 eV and work of separation 1.31 J/m², with a bare ionisation energy of 5.45 eV for Ga₂AsP and Ga–O nearest across (its joined cell's furthest atom, of O, moved 1.08 Å)"], "bonding": "shortest distance across 1.88 Å (Ga–O, the film's atom first); contacts within 1.17 times their covalent radii and 0.7 Å of both atoms' shortest: Ga–O 4.4 per nm² at 1.88–1.95 Å, P–La 5.5 per nm² at 2.94–3.57 Å", "structure": {"cell_A": [[9.816, 0.0, 0.0], [-3.272, 9.255, 0.0], [0.0, 0.0, 56.0]], "symbols": "O La O O La La O O La O La O O O La La O O O La O La O O La La O O La O La O O O La La O O O La O La O O La La O O La O La O O O La La O O O La O La O O La La O O La O La O O O La La O O O La O La O O La La O O La O La O O O La La O O O La Ga As Ga P Ga As Ga P Ga As Ga P Ga As Ga P Ga As Ga P Ga As Ga P Ga As Ga P Ga As Ga P Ga As Ga P Ga As Ga P Ga As Ga P Ga As Ga P Ga As Ga P Ga As Ga P Ga As Ga P Ga As Ga P Ga As Ga P Ga As Ga P Ga As Ga P Ga As Ga P Ga As Ga P Ga As Ga P Ga As Ga P Ga As Ga P", "substrate_atoms": 100, "positions_from_the_learned_potential_A": [[0.89, 4.56, 7.25], [4.71, 0.27, 7.31], [4.1, 2.51, 7.32], [7.11, 6.4, 7.45], [1.66, 2.4, 7.54], [4.95, 6.99, 7.51], [2.65, 7.5, 7.53], [-0.66, 2.12, 7.79], [-1.37, 4.48, 7.7], [2.57, 0.05, 7.86], [1.82, 5.77, 9.03], [5.63, 8.33, 9.2], [5.63, 0.94, 9.28], [4.32, 5.66, 9.24], [4.75, 3.27, 9.42], [-1.8, 7.83, 9.32], [7.13, 3.61, 9.51], [2.26, 3.37, 9.56], [-0.55, 5.78, 9.51], [8.03, 1.32, 9.63], [-0.79, 9.17, 11.11], [4.72, 7.08, 11.21], [2.24, 6.9, 11.18], [-0.53, 2.46, 11.33], [-1.62, 4.64, 11.41], [4.9, 0.01, 11.41], [7.09, 6.81, 11.46], [4.31, 2.36, 11.62], [1.83, 2.19, 11.62], [7.34, 0.05, 11.71], [-1.45, 7.97, 13.16], [7.1, 3.46, 13.24], [4.31, 5.95, 13.25], [-0.55, 5.64, 13.32], [1.82, 6.05, 13.39], [8.37, 1.42, 13.39], [2.23, 3.67, 13.46], [0.9, 8.36, 13.54], [0.9, 0.9, 13.55], [4.72, 3.6, 13.62], [4.17, 9.25, 15.1], [7.99, 4.76, 15.17], [-2.49, 7.17, 15.19], [4.06, 2.02, 15.31], [4.91, 6.94, 15.4], [1.64, 2.31, 15.4], [-0.78, 2.61, 15.49], [2.49, 6.72, 15.61], [1.82, 9.12, 15.62], [5.65, 4.64, 15.7], [8.37, 1.02, 17.17], [2.38, 3.73, 17.24], [-0.9, 5.52, 17.26], [1.04, 0.95, 17.33], [-1.82, 7.83, 17.4], [4.72, 3.21, 17.4], [0.55, 8.24, 17.47], [5.5, 7.94, 17.54], [5.99, 1.17, 17.56], [1.45, 5.92, 17.63], [5.76, 4.56, 19.1], [1.45, 2.45, 19.18], [8.77, 2.27, 19.19], [2.72, 7.07, 19.31], [4.91, 0.0, 19.4], [-1.64, 4.63, 19.4], [3.82, 2.18, 19.49], [-2.23, 6.98, 19.61], [5.09, 6.81, 19.63], [0.78, 4.7, 19.7], [5.08, 3.34, 21.23], [0.53, 8.1, 21.24], [1.05, 1.31, 21.25], [5.97, 1.01, 21.37], [8.35, 1.39, 21.36], [1.81, 6.04, 21.38], [5.5, 8.3, 21.44], [7.47, 3.74, 21.52], [4.15, 5.55, 21.51], [-1.84, 8.23, 21.59], [0.87, 4.6, 23.11], [4.67, 0.13, 23.2], [3.99, 2.45, 23.19], [7.3, 6.69, 23.36], [1.61, 2.28, 23.42], [4.85, 6.92, 23.4], [2.44, 7.27, 23.45], [9.07, 1.87, 23.6], [-1.52, 4.49, 23.6], [-0.97, 9.19, 23.71], [1.82, 5.65, 25.09], [5.62, 8.29, 25.49], [5.55, 0.87, 25.41], [4.06, 5.27, 24.64], [4.7, 3.27, 25.41], [-1.87, 7.85, 25.34], [6.86, 3.2, 24.68], [2.24, 3.35, 25.54], [-0.61, 5.9, 25.61], [7.87, 1.27, 25.45], [-1.44, 8.48, 48.03], [6.06, 1.74, 48.75], [5.3, 0.65, 46.67], [2.88, 0.71, 46.54], [-1.21, 8.81, 44.6], [6.13, 1.84, 44.65], [5.29, 0.66, 42.69], [2.88, 0.71, 42.69], [-1.19, 8.83, 40.75], [6.16, 1.87, 40.75], [5.29, 0.66, 38.81], [2.88, 0.71, 38.81], [-1.19, 8.83, 36.87], [6.16, 1.87, 36.87], [5.29, 0.66, 34.93], [2.88, 0.71, 34.93], [-1.19, 8.83, 32.99], [6.16, 1.87, 32.99], [5.31, 0.68, 31.01], [2.89, 0.72, 31.09], [-1.21, 8.83, 29.2], [6.12, 1.87, 28.97], [5.1, 0.35, 27.2], [2.77, 0.6, 27.23], [1.83, 6.17, 48.03], [6.06, 8.68, 48.75], [5.3, 7.59, 46.67], [2.88, 7.65, 46.54], [2.07, 6.5, 44.6], [6.13, 8.78, 44.65], [5.29, 7.6, 42.69], [2.88, 7.65, 42.69], [2.09, 6.51, 40.75], [6.16, 8.81, 40.75], [5.29, 7.6, 38.81], [2.88, 7.65, 38.81], [2.09, 6.51, 36.87], [6.16, 8.81, 36.87], [5.29, 7.6, 34.93], [2.88, 7.65, 34.93], [2.09, 6.51, 32.99], [6.16, 8.81, 32.99], [5.31, 7.6, 31.04], [2.9, 7.67, 31.09], [2.1, 6.49, 29.22], [6.14, 8.82, 29.08], [5.18, 7.49, 27.22], [2.83, 7.52, 27.27], [8.38, 1.54, 48.03], [2.79, 4.05, 48.75], [2.02, 2.97, 46.67], [-0.39, 3.02, 46.54], [8.61, 1.87, 44.6], [2.86, 4.15, 44.65], [2.02, 2.97, 42.69], [-0.39, 3.03, 42.69], [8.63, 1.89, 40.75], [2.89, 4.18, 40.75], [2.02, 2.97, 38.81], [-0.39, 3.03, 38.81], [8.63, 1.89, 36.87], [2.89, 4.18, 36.87], [2.02, 2.97, 34.93], [-0.39, 3.03, 34.93], [8.63, 1.89, 32.99], [2.89, 4.18, 32.99], [2.05, 2.98, 31.03], [-0.38, 3.03, 31.09], [8.59, 1.89, 29.2], [2.92, 4.17, 29.06], [1.87, 2.78, 27.3], [-0.44, 3.0, 27.3], [5.11, 3.86, 48.03], [-0.48, 6.37, 48.75], [-1.25, 5.28, 46.67], [6.15, 5.34, 46.54], [5.34, 4.19, 44.6], [-0.41, 6.47, 44.65], [-1.25, 5.29, 42.69], [6.15, 5.34, 42.69], [5.36, 4.2, 40.75], [-0.39, 6.49, 40.75], [-1.25, 5.29, 38.81], [6.15, 5.34, 38.81], [5.36, 4.2, 36.87], [-0.39, 6.49, 36.87], [-1.25, 5.29, 34.93], [6.15, 5.34, 34.93], [5.36, 4.2, 32.99], [-0.39, 6.49, 32.99], [-1.25, 5.28, 31.06], [6.16, 5.34, 31.07], [5.41, 4.26, 29.1], [-0.36, 6.52, 29.15], [-1.23, 5.21, 27.3], [6.22, 5.37, 27.17]], "relaxed_positions_A": [[0.89, 4.56, 7.25], [4.71, 0.27, 7.31], [4.1, 2.51, 7.32], [7.11, 6.4, 7.45], [1.66, 2.4, 7.54], [4.95, 6.99, 7.51], [2.65, 7.5, 7.53], [-0.66, 2.12, 7.79], [-1.37, 4.48, 7.7], [2.57, 0.05, 7.86], [1.82, 5.77, 9.03], [5.63, 8.33, 9.2], [5.63, 0.94, 9.28], [4.32, 5.66, 9.24], [4.75, 3.27, 9.42], [-1.8, 7.83, 9.32], [7.13, 3.61, 9.51], [2.26, 3.37, 9.56], [-0.55, 5.78, 9.51], [8.03, 1.32, 9.63], [-0.79, 9.17, 11.11], [4.72, 7.08, 11.21], [2.24, 6.9, 11.18], [-0.53, 2.46, 11.33], [-1.62, 4.64, 11.41], [4.9, 0.01, 11.41], [7.09, 6.81, 11.46], [4.31, 2.36, 11.62], [1.83, 2.19, 11.62], [7.34, 0.05, 11.71], [-1.45, 7.97, 13.16], [7.1, 3.46, 13.24], [4.31, 5.95, 13.25], [-0.55, 5.64, 13.32], [1.82, 6.05, 13.39], [8.37, 1.42, 13.39], [2.23, 3.67, 13.46], [0.9, 8.36, 13.54], [0.9, 0.9, 13.55], [4.72, 3.6, 13.62], [4.17, 9.25, 15.1], [7.99, 4.76, 15.17], [-2.49, 7.17, 15.19], [4.06, 2.02, 15.31], [4.91, 6.94, 15.4], [1.64, 2.31, 15.4], [-0.78, 2.61, 15.49], [2.49, 6.72, 15.61], [1.82, 9.12, 15.62], [5.65, 4.64, 15.7], [8.37, 1.02, 17.17], [2.38, 3.73, 17.24], [-0.9, 5.52, 17.26], [1.04, 0.95, 17.33], [-1.82, 7.83, 17.4], [4.72, 3.21, 17.4], [0.55, 8.24, 17.47], [5.5, 7.94, 17.54], [5.99, 1.17, 17.56], [1.45, 5.92, 17.63], [5.76, 4.56, 19.1], [1.45, 2.45, 19.18], [8.77, 2.27, 19.19], [2.72, 7.07, 19.31], [4.91, 0.0, 19.4], [-1.64, 4.63, 19.4], [3.82, 2.18, 19.49], [-2.23, 6.98, 19.61], [5.09, 6.81, 19.63], [0.78, 4.7, 19.7], [5.09, 3.34, 21.23], [0.54, 8.1, 21.26], [1.05, 1.32, 21.27], [5.98, 1.01, 21.37], [8.36, 1.41, 21.38], [1.82, 6.05, 21.39], [5.5, 8.31, 21.45], [7.47, 3.75, 21.53], [4.16, 5.55, 21.52], [-1.84, 8.23, 21.61], [0.87, 4.61, 23.13], [4.67, 0.14, 23.2], [3.98, 2.45, 23.18], [7.31, 6.7, 23.38], [1.62, 2.29, 23.43], [4.85, 6.94, 23.41], [2.44, 7.29, 23.46], [9.08, 1.88, 23.63], [-1.51, 4.49, 23.62], [-0.96, 9.2, 23.72], [1.83, 5.66, 25.1], [5.62, 8.27, 25.52], [5.53, 0.87, 25.45], [4.06, 5.27, 24.65], [4.7, 3.27, 25.43], [-1.86, 7.86, 25.36], [6.86, 3.2, 24.7], [2.23, 3.36, 25.57], [-0.62, 5.89, 25.63], [7.87, 1.27, 25.47], [-1.44, 8.48, 48.07], [6.06, 1.73, 48.78], [5.29, 0.64, 46.7], [2.87, 0.7, 46.58], [-1.21, 8.8, 44.64], [6.13, 1.83, 44.69], [5.29, 0.65, 42.72], [2.87, 0.7, 42.72], [-1.19, 8.82, 40.78], [6.15, 1.86, 40.78], [5.29, 0.65, 38.84], [2.87, 0.7, 38.84], [-1.19, 8.82, 36.9], [6.15, 1.86, 36.9], [5.29, 0.65, 34.97], [2.87, 0.7, 34.96], [-1.19, 8.82, 33.02], [6.15, 1.86, 33.03], [5.3, 0.67, 31.04], [2.88, 0.71, 31.12], [-1.22, 8.82, 29.24], [6.12, 1.86, 29.01], [5.09, 0.35, 27.22], [2.76, 0.59, 27.27], [1.83, 6.16, 48.07], [6.06, 8.67, 48.78], [5.29, 7.59, 46.7], [2.87, 7.64, 46.58], [2.06, 6.49, 44.64], [6.13, 8.77, 44.69], [5.29, 7.59, 42.72], [2.87, 7.65, 42.72], [2.08, 6.51, 40.78], [6.15, 8.8, 40.78], [5.29, 7.59, 38.84], [2.87, 7.65, 38.84], [2.08, 6.51, 36.9], [6.15, 8.8, 36.9], [5.29, 7.59, 34.97], [2.87, 7.65, 34.96], [2.08, 6.51, 33.02], [6.15, 8.8, 33.03], [5.3, 7.59, 31.07], [2.89, 7.66, 31.13], [2.1, 6.48, 29.25], [6.13, 8.81, 29.1], [5.17, 7.48, 27.24], [2.82, 7.51, 27.3], [8.37, 1.53, 48.07], [2.78, 4.04, 48.78], [2.02, 2.96, 46.7], [-0.4, 3.01, 46.58], [8.6, 1.86, 44.64], [2.85, 4.15, 44.69], [2.01, 2.96, 42.72], [-0.4, 3.02, 42.72], [8.62, 1.88, 40.78], [2.88, 4.17, 40.78], [2.01, 2.96, 38.84], [-0.4, 3.02, 38.84], [8.62, 1.88, 36.9], [2.88, 4.17, 36.9], [2.01, 2.96, 34.97], [-0.4, 3.02, 34.96], [8.62, 1.88, 33.02], [2.88, 4.17, 33.03], [2.04, 2.96, 31.06], [-0.39, 3.02, 31.12], [8.58, 1.88, 29.24], [2.92, 4.16, 29.09], [1.86, 2.78, 27.32], [-0.45, 2.99, 27.34], [5.1, 3.85, 48.07], [-0.49, 6.36, 48.78], [-1.25, 5.27, 46.7], [6.15, 5.33, 46.58], [5.33, 4.18, 44.64], [-0.42, 6.46, 44.69], [-1.26, 5.28, 42.72], [6.15, 5.33, 42.72], [5.35, 4.19, 40.78], [-0.39, 6.48, 40.78], [-1.26, 5.28, 38.84], [6.15, 5.33, 38.84], [5.35, 4.19, 36.9], [-0.39, 6.48, 36.9], [-1.26, 5.28, 34.97], [6.15, 5.33, 34.96], [5.35, 4.19, 33.02], [-0.39, 6.48, 33.03], [-1.25, 5.27, 31.09], [6.16, 5.33, 31.11], [5.41, 4.25, 29.14], [-0.36, 6.51, 29.18], [-1.24, 5.19, 27.32], [6.2, 5.35, 27.21]], "largest_force_eV_per_A": 0.047}, "run_times": ["structure search with the learned potential PET-MAD and D3 (196 atoms): 728 s on 16 vCPUs (AMD EPYC).", "r²SCAN+rVV10 potentials and edges of a bulk crystal in our DFT code, 2 runs (4 to 40 atoms): 7 to 14 s each on 16 vCPUs (AMD EPYC, Intel Xeon).", "HSE06 band edges of a bulk crystal in our DFT code (40 atoms): 18 s on 60 vCPUs (AMD EPYC).", "HSE06 band edges of a bulk crystal in our DFT code (4 atoms): 6 s on 16 vCPUs (AMD EPYC).", "r²SCAN+rVV10 relaxation of a slab in our DFT code, 7 runs (96 to 196 atoms): 75 to 1,532 s each on 16 vCPUs (AMD EPYC, Intel Xeon).", "r²SCAN+rVV10 single point of a slab in our DFT code, 7 runs (96 to 196 atoms): 48 to 462 s each on 16 vCPUs (AMD EPYC, Intel Xeon)."]}